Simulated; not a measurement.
{"series": "Ti clusters on bare GaN(10-10)", "what_changes": "the number of atoms", "about": "These values are gathered from the members' own records, and the series may have further members that aren't given here. A pair of members is compared in the methods that have both. The methods disagree on it if two put it in opposite orders, each by more than any stated margin, and it's otherwise too close to tell if one is within that margin. Signs are counted likewise. A percentage is null where the mean size is within the margin. Agreement between methods doesn't show that they're right.", "quantities": [{"quantity": "binding of the last atom, against a lone adatom, in eV", "methods_and_checks": ["Slab DFT in our DFT code, on the lowest flat and heaped clusters that a search with learned potentials and DFT found. Each semilocal method relaxed those, and any hybrid's or VASP's values are single points. A positive binding is a gain. One that breaks or much stretches a bond of the slab counts as reacted, and is used only where no other was found, or where most clusters react. A cluster is heaped if an atom sits on top of others, or stands over 1.2 Å above one and clearly further from the slab, so an upright one counts. Any other is called flat, and can be tilted, puckered or even three-dimensional. Either may be a saddle. This method missed our own marks against measurements. In r²SCAN+rVV10, dimers' binding on metals had a median error of 47% (0.09 eV; always guessing the measured median gives 34%), too strong in 6 of 14, with the right sign in 10 of 11 changes over 0.1 eV. Lone atoms' binding, nearly all on metals, had a median error of 26% (0.53 eV; always guessing the measured median gives 15%), too strong in 21 of 26, with the right sign in 48 of 62 changes over 0.1 eV. Whether the flat cluster of six is the lower gave the observed wetting in 50 of 59 pairs, and wrongly said 'wets' in 9 and 'does not wet' in 0, while guessing that metals alone are wetted gets 50. No nitride, silica or passivated face was among these. The search can miss a form's lowest cluster, and the slab, its mesh or a sheet's cell can be too small. A search of twice the effort from another seed, on 25 random pairs whose surface mostly stays intact, ended over 0.1 eV lower for 8 of 129 structures and as much higher for 1 (by at most 1.2 eV, or 11% of that one's binding against free atoms). It found 6 forms that the first hadn't, and missed 3. With a denser mesh (and a metal one layer thicker) or a wider sheet, the binding per atom of 12 clusters of four against free atoms moved by at most 0.09 eV (2%). Heaped less flat moved by at most 0.11 eV (10% of its mean size), but for one case whose new search missed the lowest heap, by 2.0 eV."], "members": [{"member": "2 atoms", "note": "A reacted structure lies 0.8 eV lower in r²SCAN+rVV10. Its own record lists doubts.", "r²SCAN+rVV10": 0.33, "HSE06+D3(BJ)": 0.56}, {"member": "3 atoms", "note": "A reacted structure lies 0.8 eV lower in r²SCAN+rVV10. Its own record lists doubts.", "r²SCAN+rVV10": -0.03}, {"member": "4 atoms", "note": "Its flat form's atoms differ in height by 1.1 Å, so that form isn't a level layer. A reacted structure lies 3.7 eV lower in r²SCAN+rVV10. Its own record lists doubts.", "r²SCAN+rVV10": -0.31, "PBEsol": 0.13, "rev-vdW-DF2": -0.19}, {"member": "5 atoms", "note": "A reacted structure lies 2.9 eV lower in r²SCAN+rVV10. Its own record lists doubts.", "r²SCAN+rVV10": -0.2, "PBEsol": -0.19, "rev-vdW-DF2": -0.39}, {"member": "6 atoms", "note": "A reacted structure lies 5.2 eV lower in r²SCAN+rVV10. Its own record lists doubts.", "r²SCAN+rVV10": 0.1, "PBEsol": 0.55, "rev-vdW-DF2": 0.08}], "agreement": {"margin": 0.05, "all methods": {"on_each_member's_sign": {"agree": 3, "disagree": 1}, "on_each_pair's_order": {"agree": 2, "disagree": 1}}, "PBEsol against r²SCAN+rVV10": {"on_each_member's_sign": {"agree": 2, "disagree": 1}, "on_each_pair's_order": {"agree": 2, "disagree": 1}, "mean_difference": 0.3, "mean_absolute_difference_as_percent_of_the_mean_size": 147.5, "mean_absolute_difference_in_changes_between_members_as_percent_of_their_mean_size": 107.3}, "rev-vdW-DF2 against r²SCAN+rVV10": {"on_each_member's_sign": {"agree": 3, "disagree": 0}, "on_each_pair's_order": {"agree": 2, "disagree": 1}, "mean_difference": -0.03, "mean_absolute_difference_as_percent_of_the_mean_size": 54.1, "mean_absolute_difference_in_changes_between_members_as_percent_of_their_mean_size": 75.6}}}, {"quantity": "energy per atom over the bulk metal, in eV", "methods_and_checks": ["Slab DFT in our DFT code, on the lowest flat and heaped clusters that a search with learned potentials and DFT found. Each semilocal method relaxed those, and any hybrid's or VASP's values are single points. A positive binding is a gain. One that breaks or much stretches a bond of the slab counts as reacted, and is used only where no other was found, or where most clusters react. A cluster is heaped if an atom sits on top of others, or stands over 1.2 Å above one and clearly further from the slab, so an upright one counts. Any other is called flat, and can be tilted, puckered or even three-dimensional. Either may be a saddle. This method missed our own marks against measurements. In r²SCAN+rVV10, dimers' binding on metals had a median error of 47% (0.09 eV; always guessing the measured median gives 34%), too strong in 6 of 14, with the right sign in 10 of 11 changes over 0.1 eV. Lone atoms' binding, nearly all on metals, had a median error of 26% (0.53 eV; always guessing the measured median gives 15%), too strong in 21 of 26, with the right sign in 48 of 62 changes over 0.1 eV. Whether the flat cluster of six is the lower gave the observed wetting in 50 of 59 pairs, and wrongly said 'wets' in 9 and 'does not wet' in 0, while guessing that metals alone are wetted gets 50. No nitride, silica or passivated face was among these. The search can miss a form's lowest cluster, and the slab, its mesh or a sheet's cell can be too small. A search of twice the effort from another seed, on 25 random pairs whose surface mostly stays intact, ended over 0.1 eV lower for 8 of 129 structures and as much higher for 1 (by at most 1.2 eV, or 11% of that one's binding against free atoms). It found 6 forms that the first hadn't, and missed 3. With a denser mesh (and a metal one layer thicker) or a wider sheet, the binding per atom of 12 clusters of four against free atoms moved by at most 0.09 eV (2%). Heaped less flat moved by at most 0.11 eV (10% of its mean size), but for one case whose new search missed the lowest heap, by 2.0 eV."], "members": [{"member": "2 atoms", "note": "A reacted structure lies 0.8 eV lower in r²SCAN+rVV10. Its own record lists doubts.", "r²SCAN+rVV10": 0.32}, {"member": "3 atoms", "note": "A reacted structure lies 0.8 eV lower in r²SCAN+rVV10. Its own record lists doubts.", "r²SCAN+rVV10": 0.39, "PBEsol": 0.7, "rev-vdW-DF2": 0.46}, {"member": "4 atoms", "note": "Its flat form's atoms differ in height by 1.1 Å, so that form isn't a level layer. A reacted structure lies 3.7 eV lower in r²SCAN+rVV10. Its own record lists doubts.", "r²SCAN+rVV10": 0.49, "PBEsol": 0.71, "rev-vdW-DF2": 0.53}, {"member": "5 atoms", "note": "A reacted structure lies 2.9 eV lower in r²SCAN+rVV10. Its own record lists doubts.", "r²SCAN+rVV10": 0.52, "PBEsol": 0.78, "rev-vdW-DF2": 0.61}, {"member": "6 atoms", "note": "A reacted structure lies 5.2 eV lower in r²SCAN+rVV10. Its own record lists doubts.", "r²SCAN+rVV10": 0.5, "PBEsol": 0.7, "rev-vdW-DF2": 0.58}], "agreement": {"margin": 0.04, "all methods": {"on_each_member's_sign": {"agree": 4, "disagree": 0}, "on_each_pair's_order": {"agree": 1, "disagree": 0, "too_close_to_tell": 5}}, "PBEsol against r²SCAN+rVV10": {"on_each_member's_sign": {"agree": 4, "disagree": 0}, "on_each_pair's_order": {"agree": 1, "disagree": 0, "too_close_to_tell": 5}, "mean_difference": 0.247, "mean_absolute_difference_as_percent_of_the_mean_size": 52.1, "mean_absolute_difference_in_changes_between_members_as_percent_of_their_mean_size": 92.5}, "rev-vdW-DF2 against r²SCAN+rVV10": {"on_each_member's_sign": {"agree": 4, "disagree": 0}, "on_each_pair's_order": {"agree": 3, "disagree": 0, "too_close_to_tell": 3}, "mean_difference": 0.07, "mean_absolute_difference_as_percent_of_the_mean_size": 14.7, "mean_absolute_difference_in_changes_between_members_as_percent_of_their_mean_size": 40.0}}}, {"quantity": "heaped less flat, for the whole cluster (positive if flat is lower), in eV", "methods_and_checks": ["Slab DFT in our DFT code, on the lowest flat and heaped clusters that a search with learned potentials and DFT found. Each semilocal method relaxed those, and any hybrid's or VASP's values are single points. A positive binding is a gain. One that breaks or much stretches a bond of the slab counts as reacted, and is used only where no other was found, or where most clusters react. A cluster is heaped if an atom sits on top of others, or stands over 1.2 Å above one and clearly further from the slab, so an upright one counts. Any other is called flat, and can be tilted, puckered or even three-dimensional. Either may be a saddle. This method missed our own marks against measurements. In r²SCAN+rVV10, dimers' binding on metals had a median error of 47% (0.09 eV; always guessing the measured median gives 34%), too strong in 6 of 14, with the right sign in 10 of 11 changes over 0.1 eV. Lone atoms' binding, nearly all on metals, had a median error of 26% (0.53 eV; always guessing the measured median gives 15%), too strong in 21 of 26, with the right sign in 48 of 62 changes over 0.1 eV. Whether the flat cluster of six is the lower gave the observed wetting in 50 of 59 pairs, and wrongly said 'wets' in 9 and 'does not wet' in 0, while guessing that metals alone are wetted gets 50. No nitride, silica or passivated face was among these. The search can miss a form's lowest cluster, and the slab, its mesh or a sheet's cell can be too small. A search of twice the effort from another seed, on 25 random pairs whose surface mostly stays intact, ended over 0.1 eV lower for 8 of 129 structures and as much higher for 1 (by at most 1.2 eV, or 11% of that one's binding against free atoms). It found 6 forms that the first hadn't, and missed 3. With a denser mesh (and a metal one layer thicker) or a wider sheet, the binding per atom of 12 clusters of four against free atoms moved by at most 0.09 eV (2%). Heaped less flat moved by at most 0.11 eV (10% of its mean size), but for one case whose new search missed the lowest heap, by 2.0 eV."], "members": [{"member": "4 atoms", "note": "Its flat form's atoms differ in height by 1.1 Å, so that form isn't a level layer. A reacted structure lies 3.7 eV lower in r²SCAN+rVV10. Its own record lists doubts.", "r²SCAN+rVV10": 2.63, "PBEsol": 2.08, "rev-vdW-DF2": 2.13, "HSE06+D3(BJ)": 2.94}, {"member": "5 atoms", "note": "A reacted structure lies 2.9 eV lower in r²SCAN+rVV10. Its own record lists doubts.", "r²SCAN+rVV10": 0.48, "PBEsol": 0.07, "rev-vdW-DF2": 0.26}, {"member": "6 atoms", "note": "A reacted structure lies 5.2 eV lower in r²SCAN+rVV10. Its own record lists doubts.", "r²SCAN+rVV10": -0.37, "PBEsol": -0.9, "rev-vdW-DF2": -0.36, "HSE06+D3(BJ)": -0.47}], "agreement": {"margin": 0.05, "all methods": {"on_each_member's_sign": {"agree": 3, "disagree": 0}, "on_each_pair's_order": {"agree": 3, "disagree": 0}}, "PBEsol against r²SCAN+rVV10": {"on_each_member's_sign": {"agree": 3, "disagree": 0}, "on_each_pair's_order": {"agree": 3, "disagree": 0}, "mean_difference": -0.497, "mean_absolute_difference_as_percent_of_the_mean_size": 42.8, "mean_absolute_difference_in_changes_between_members_as_percent_of_their_mean_size": 4.7}, "rev-vdW-DF2 against r²SCAN+rVV10": {"on_each_member's_sign": {"agree": 3, "disagree": 0}, "on_each_pair's_order": {"agree": 3, "disagree": 0}, "mean_difference": -0.237, "mean_absolute_difference_as_percent_of_the_mean_size": 21.0, "mean_absolute_difference_in_changes_between_members_as_percent_of_their_mean_size": 17.0}, "HSE06+D3(BJ) against r²SCAN+rVV10": {"on_each_member's_sign": {"agree": 2, "disagree": 0}, "on_each_pair's_order": {"agree": 1, "disagree": 0}, "mean_difference": 0.105, "mean_absolute_difference_as_percent_of_the_mean_size": 13.7, "mean_absolute_difference_in_changes_between_members_as_percent_of_their_mean_size": 13.7}}}]}